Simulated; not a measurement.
{"formula": "MgCu4Sb2", "space_group": "P4_2/mnm", "property": "Bader charges", "method": {"name": "r²SCAN, with Bader's analysis of the density", "program": "our DFT code", "known_error": "In our tests on over 100 crystals, our DFT code's and VASP's mean charges of an element differed by 0.01 e in the median, and by about 0.3 e at most, in perchlorates, where our DFT code's match a calculation with all the electrons."}, "notes": ["A Bader charge is not an oxidation state: in a salt it's usually smaller, and in an alloy it also counts how the atoms share the space.", "Our own script averages the atoms' charges, and gives any maximum of the density on a bond between two like atoms of a non-metal or metalloid to those atoms.", "Electrons between the atoms, as in an electride, count as an atom's unless the density has a maximum there.", "The values leave out spin–orbit coupling."], "caution": "The crystal's structure or ground state is in some doubt; see the notes after the results.", "values": {"mean_charges_e": {"Mg": 1.6, "Cu": -0.08, "Sb": -0.63}, "mean_basin_volumes_Å3": {"Mg": 6.7, "Cu": 14.3, "Sb": 29.4}}, "structure": {"cell": {"a": 7.602, "c": 4.247}, "sites": [["Mg", "2a", 0, 0, 0], ["Cu", "8i", 0.0587, 0.6483, 0], ["Sb", "4f", 0.2865, 0.2865, 0]], "relaxed_in": "r²SCAN", "starting_structure": "a guess, made by putting other elements into a known structure and scaling its cell"}, "ground_state": {"method": "r²SCAN", "program": "our DFT code", "energy_above_hull_meV_per_atom": 121, "magnetic_order": "none"}, "notes_on_the_results": {"notes": ["The remaining notes are on the crystal's structure and ground state.", "The crystal's relaxation moved far from the starting structure."]}, "run_times": {"this_property": ["Our DFT code, r²SCAN single point with Bader charges (14 atoms, 350 k-points): 37 s on 4 vCPUs (AMD EPYC)."]}}